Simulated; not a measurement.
{"reaction": "CuI + AlH3 → CuH + AlH2I", "what": "Exchange of ligands in the gas: I on Cu changes places with H on the Al of AlH3.", "about": "One reaction of two uncharged molecules in the gas. The first is a precursor for atomic layer or chemical vapour deposition, a fragment of one or the product of its earlier exchanges, and the other a co-reactant, etchant, by-product or radical that it may meet. Such reactions run where doses overlap, and are only analogues of those on a surface. The reaction was listed by rule, so the same pair may react faster in another way, and its molecules may never have been made. Each is taken as a monomer, though some, such as BH3 and many of Al's, dimerise. Formulas show which atoms are joined, and no multiple bonds.", "method": {"program": "PySCF 2.15.1, in Gaussian basis sets with density fitting. Elements beyond Kr have scalar-relativistic core potentials, and lighter ones no relativity.", "search": "The learned potential OrbMol-v2 searched each molecule's shapes, conformers and spins. It sought the path from random guesses with the bonds half made, and by drawing the free molecules together, and followed each saddle down on both sides. Isomers of one complex are taken to interconvert freely.", "structures": "The lowest few forms of each molecule and the lowest path's saddles were relaxed in ωB97X-D3(BJ), in def2-TZVP with def2-SVP on C and H. So were that path's intermediates, and the reactants' complex and the deepest one where the potential binds them by over 34 kJ/mol, in one whole spin. That functional also gave the harmonic vibrations (by finite differences), the dipoles, the Mayer bond orders and the Hirshfeld charges, whose free atoms are spherical, spin-restricted Hartree–Fock ones.", "energies": "Single points on those structures in def2-TZVPD, with no counterpoise correction. ωB97M-V is the main method, and each molecule has the spin that is lowest in it. Open shells are unrestricted, and so is a singlet saddle, pair's complex or molecule with a partly filled d shell, where ωB97X-D3(BJ) finds that lower. Those states were tested for stability only in that functional, from which the others start. The d⁰ molecules of Cr, Ru and Os were tested too, unless a doubt says otherwise, but are taken as open shells only where all four functionals prefer that by 8 kJ/mol or more, since exact exchange favours it. Other singlet molecules are restricted and untested. r²SCAN has no exact exchange, and usually puts barriers too low. Spin–orbit coupling is left out, but for the levels of free O, OH and halogen atoms, which are from separate first-order PBE0 runs in our DFT code.", "CCSD(T)": "On restricted Hartree–Fock orbitals with a frozen core, in def2-TZVPP, plus MP2's change on going to def2-QZVPP. It isn't extrapolated to a complete basis. Transition metals' outer s and p shells, and the d shells of Ga to Br and In to I, are correlated in these valence bases with no counterpoise correction, which overbinds their saddles and complexes (by up to 26 kJ/mol, or 39%, in a few tests in MP2).", "thermal_terms": "Ideal gases at 1 bar, of rigid rotors with unscaled harmonic vibrations, each in one conformer. The entropy of modes under about 100 cm⁻¹ is damped by Grimme's formula. All the methods share these terms.", "rates": "Transition-state theory from the free reactants over each saddle, with Eckart's tunnelling. That is in series with their meeting, as hard spheres 5 Å across, and with the products' parting, by detailed balance with such a meeting (or for a single product, with its falling apart at kT/h). They're forward rates, in the limit of high pressure, with any complex in a steady state. An error of 10 kJ/mol changes one eightfold at 300 °C. The shared entropies' error can be tenfold too, and isn't in the spread."}, "known_errors": ["Against measurements on small molecules, ωB97M-V missed three of our five marks. Its reaction enthalpies are off by 7 kJ/mol on average (8%) in 27 cases with no transition metal, which passed, and by 20 (24%) in 14 with one, which missed. Its 16 rates of abstraction are off threefold on average, which passed. Its 12 other rates are off twentyfold, and their changes between like cases by 106%, which missed. The worst are its only two of transition metals: Ti(NMe2)4 with NH3 is ten million times too slow, for no known reason, and Fe(CO)4 with H2, which changes spin, 20,000 times too fast. Its 20 activation energies are off by 7 kJ/mol (42%), which missed. In that order CCSD(T), which lacks that Ti case, is off by 6%, 16%, elevenfold, eightfold and 21%. Four more cases have no calculated rate. Nearly all the rates are of silanes and germanes, and none is of Mo, W, Ru, Rh or Ir, nor of an exchange between centres, a silylation, an addition to an oxo or a transfer of O.", "In 47 random cases with a rate, most of them small, a separate search from other random starts gave one over ten times higher in 1 (2%), by 300,000 times, and over ten times lower in 2.", "DFT refines only the potential's lowest saddle for a stage, unless that fails. "], "molecules": {"CuI": {"spin": "singlet", "reacting_bonds": ["Cu–I 2.37 Å, order 1.04"], "charges_e": ["Cu +0.36"], "dipole_D": 5.15, "symmetry_number": 1}, "AlH3": {"spin": "singlet", "reacting_bonds": ["Al–H 1.59 Å, order 0.95"], "charges_e": ["Al +0.49"], "dipole_D": 0.0, "symmetry_number": 6}, "CuH": {"spin": "singlet", "reacting_bonds": ["Cu–H 1.49 Å, order 1.02"], "charges_e": ["Cu +0.20"], "dipole_D": 3.02, "symmetry_number": 1}, "AlH2I": {"spin": "singlet", "reacting_bonds": ["Al–I 2.45 Å, order 1.20"], "charges_e": ["Al +0.46"], "dipole_D": 1.02, "symmetry_number": 2}}, "reaction_enthalpy_at_298_K_kJ_mol": {"ωB97M-V": 13.1, "PW6B95-D3(BJ)": 13.4, "PBE0-D3(BJ)": 9.8, "r²SCAN-D4": -0.5, "CCSD(T)": 9.5, "range": "13.9 kJ/mol, 150% of their mean size", "signs": "too near zero to tell"}, "of_which_zero_point_kJ_mol": -2.2, "reaction_entropy_at_298_K_J_mol_K": 5.9, "ωB97M-V_reaction_free_energy_at_1_bar_kJ_mol": {"100 °C": 10.8, "200 °C": 10.1, "300 °C": 9.4, "400 °C": 8.6}, "paths": [{"whole_spin": "singlet", "tries": 64, "path": "The lowest found. A lower one may exist.", "stages": [{"no_barrier": "On the potential the free reactants can fall together into an intermediate with both the old and the new bonds with no barrier. ωB97X-D3(BJ) single points at 22 places on that approach, from +0 to -197 kJ/mol over those molecules in their lowest spins, show none over 4 kJ/mol, though one between two of them wouldn't show, and that functional and basis tend to bind more than ωB97M-V does."}, {"no_barrier": "On the potential the free products can fall together into an intermediate with both the old and the new bonds with no barrier. ωB97X-D3(BJ) single points at 24 places on that approach, from +1 to -219 kJ/mol over those molecules in their lowest spins, show none over 4 kJ/mol, though one between two of them wouldn't show, and that functional and basis tend to bind more than ωB97M-V does."}], "lowest_complexes_found": [{"what": "an intermediate with both the old and the new bonds", "enthalpy_over_the_free_reactants_at_298_K_kJ_mol": {"ωB97M-V": -157.3, "PW6B95-D3(BJ)": -161.2, "PBE0-D3(BJ)": -166.2, "r²SCAN-D4": -180.5, "range": "23.2 kJ/mol, 14% of their mean size", "signs": "agree"}, "entropy_at_298_K_J_mol_K": -128.9, "parting": ["Cu–I 2.47 Å, order 0.69", "Al–H 1.80 Å, order 0.48"], "forming": ["Cu–H 1.61 Å, order 0.49", "Al–I 2.73 Å, order 0.56"], "other_bonds_between_the_two": ["Cu–Al 2.44 Å, order 0.38"], "charge_on_the_first_reactants_atoms_e": 0.21}]}], "rates": {"no_saddle": "The methods enter only by the reaction's free energy, so their agreement says nothing of the rate's error.", "°C": [100, 200, 300, 400], "log10_rate_constant_cm3_per_molecule_and_s": {"ωB97M-V": [-11.0, -10.6, -10.3, -10.1], "PW6B95-D3(BJ)": [-11.1, -10.6, -10.3, -10.1], "PBE0-D3(BJ)": [-10.6, -10.2, -10.0, -9.9], "r²SCAN-D4": [-9.6, -9.5, -9.5, -9.4], "CCSD(T)": [-10.5, -10.2, -10.0, -9.9], "range": [1.5, 1.1, 0.8, 0.7]}, "ωB97M-V_log10_chance_per_collision": [-1.6, -1.3, -1.0, -0.9], "ωB97M-V_limited_at_300_°C_by": "the products' parting, so this is only a ceiling, and the need to line up can make the real rate far lower"}, "doubts": ["Some of these results are doubtful; see the notes after them."], "notes_on_the_results": {"doubts": ["At 100 °C and 1 bar a complex's free energy in ωB97M-V is 109 kJ/mol under both the free reactants' and the products'. So once collisions have cooled it the pair can be held there, and the products may come far more slowly than this rate, which counts only free reactants."]}, "run_times": ["search over shapes, conformers and spins, with the learned potential OrbMol-v2, 4 runs (2 to 4 atoms): 10 to 13 s each on 4 vCPUs (AMD EPYC, Intel Xeon).", "ωB97X-D3(BJ) relaxations and vibrations, and single points in four functionals, in PySCF, 2 runs (2 atoms): 14 to 67 s each on 16 vCPUs (AMD EPYC).", "ωB97X-D3(BJ) relaxations and vibrations, and single points in four functionals, in PySCF, 2 runs (4 atoms): 15 to 39 s each on 4 vCPUs (AMD EPYC).", "search for a reaction's path, with the learned potential OrbMol-v2 (6 atoms): 68 s on 16 vCPUs (Intel Xeon).", "ωB97X-D3(BJ) single points along a path, in PySCF, 2 runs (6 atoms): 218 to 239 s each on 4 vCPUs (AMD EPYC).", "ωB97X-D3(BJ) relaxation of a complex, its vibrations, and single points in four functionals, in PySCF (6 atoms): 256 s on 4 vCPUs (AMD EPYC).", "CCSD(T) in a triple-zeta basis, and MP2 in that and a quadruple-zeta one, in PySCF, 4 runs (2 to 4 atoms): 7 to 81 s each on 4 vCPUs (AMD EPYC)."]}